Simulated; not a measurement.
{"property": "how strain changes a point defect's energies", "host": "In0.5Ga0.5As ordered in (001) planes", "formula": "InGaAs2", "defect": "a vacancy of Ga", "symbol": "v_Ga", "method": "Plane-wave PAW DFT, in a supercell of 256 sites with one k-point away from Γ, Gaussian smearing of 0.01 eV and no symmetry, at 0 K and without vibrations, dispersion or spin–orbit coupling. Each charge starts from its own lowest site, structure and spin, which a search of many sites, rebonded shapes and random moves had found in r²SCAN and HSE06, without strain and with an older build. Other low shapes or spins were tried again here, and any that came lower was taken. HSE06 relaxed the atoms to 0.005 eV/Å without strain, and to 0.01 at each strain of the series. DD-r²SCAN and r²SCAN each moved the atoms again, without strain. Each method has its own lattice and elastic constants, and its cutoff's middle is 390 eV in HSE06, 450 eV in DD-r²SCAN and 450 eV in r²SCAN. DD-r²SCAN is a dielectric-dependent global hybrid on r²SCAN, whose 8.0% of exact exchange is the inverse of r²SCAN's optical permittivity. Each relaxed cell was searched for lower electronic states, with an open shell's net spin held. A strained one starts from the unstrained structure and magnetic order, so another form may come lower under strain. Dipoles come from the stress less the perfect supercell's, averaged over the defect's own symmetry. Charged formation energies have Kumagai and Oba's correction, with r²SCAN's static permittivity and its slope in the strain. Their dipoles take the band edge's own slope, in place of the program's estimated offset.", "known_error": "Against measurements, and as a share of their mean size, HSE06 missed the volumes of 12 dopants in Si, Ge, GaAs and diamond by 20% on average, the pressure shifts of 16 levels in Si, Ge, GaAs and InP by 19%, and the traceless dipoles of 6 defects in Si and diamond by 26%, with every clear sign right. Most of those levels' shifts are largely the band's own. No other host was checked, and so no oxide or nitride.", "definitions": "Strain and stress are positive in tension. The conventional cell's a lies along x and its b in the plane of x and y, and tensors are listed as xx, yy, zz, yz, xz and xy. The elastic dipole is minus the formation energy's slope in the strain, with the atoms' chemical potentials fixed. The relaxation volume is that energy's slope in the pressure, where 1 Å³ is 6.24 meV/GPa. It's the crystal's change of volume at a fixed number of sites. An atom's listed neighbours are only its nearest, and may leave out bonds that are over about a tenth longer. So these volumes and the series leave out the new site that a vacancy's atom may take elsewhere, which its formation volume and enthalpy would include. This ordered cell's [1 0 0] is zinc blende's [1 1 0]. A charged defect's values depend on where its electrons go, and have the Fermi level tied to the valence band's top unless they name the conduction band. Where a strain splits either edge, dipoles and slopes take its mean, while the series takes the highest valence state and the lowest conduction one. Under biaxial strain the crystal is a film on the named plane with a free face, and under uniaxial stress a bar along the named direction with free sides, both by linear elasticity. Slopes are for the printed orientation under each equivalent plane or direction. The series takes at each sign the one that lowers the energy most, as if the defect could turn. Each charge is oriented and turned by itself, so the difference of two charges' printed slopes needn't be a level's. The values hold only for the printed form and its copies under the host's symmetry. Any form on an unlike site or along an unlike bond wasn't strained, though it can lie close in energy and have slopes of the other sign.", "notes": ["At the charge -1: Another spin lay close in the search, so the spin is uncertain."], "host_crystal": {"space_group": "P-4m2", "a_b_c_Å": {"HSE06": [4.16, 4.16, 5.926], "DD-r²SCAN": [4.144, 4.144, 5.91], "r²SCAN": [4.153, 4.153, 5.922]}, "volume_per_atom_Å3": {"HSE06": 25.64, "DD-r²SCAN": 25.38, "r²SCAN": 25.54}, "bulk_modulus_GPa": {"HSE06": 64, "DD-r²SCAN": 66, "r²SCAN": 64}, "elastic_constants_in_HSE06_GPa": {"C11": 119, "C12": 24, "C13": 47, "C33": 100, "C44": 47, "C66": 25}, "band_gap_eV": {"HSE06": 0.61, "DD-r²SCAN": 0.67, "r²SCAN": 0.3}, "gap_under_pressure_meV_per_GPa": {"HSE06": 103.9, "DD-r²SCAN": 99.5, "r²SCAN": 96.0}, "dipole_to_add_per_unit_charge_for_the_conduction_band_in_HSE06_eV": [5.9, 5.9, 8.3, 0.0, 0.0, 0.0]}, "states": [{"charge": -1, "net_spin_μB": 2, "structure_in_HSE06": {"point_group_within_0.04_Å": "mm2", "in_words": "A site of Ga, which in the perfect crystal has 4 neighbours at a mean 2.49 Å, is empty, with 2 As at 2.21 Å and 2 As at 2.56 Å from its middle. The host's other largest moves are As by 0.30 Å and As by 0.30 Å. The largest moments, in μB, are 0.51 on As and 0.51 on As.", "nearest_atoms_Å": ["As 0.00 1.90 1.11", "As 0.00 -1.91 1.11", "As -2.16 0.00 -1.36", "As 2.16 0.00 -1.36"]}, "elastic_dipole_eV": {"HSE06": [-4.6, -1.9, -4.7, 0.0, 0.0, 0.0], "DD-r²SCAN": [-5.6, -2.1, -5.2, 0.0, 0.0, 0.0], "r²SCAN": [-7.8, -2.9, -6.0, 0.0, 0.0, 0.0]}, "relaxation_volume_Å3": {"HSE06": -9.3, "DD-r²SCAN": -10.4, "r²SCAN": -13.9}, "relaxation_volume_with_the_Fermi_level_at_the_conduction_band_Å3": {"HSE06": -25.9, "DD-r²SCAN": -26.4, "r²SCAN": -29.3}, "slopes_of_the_formation_energy": {"meV_per_%_of_biaxial_strain": {"(0 0 1)": {"HSE06": 21, "DD-r²SCAN": 28, "r²SCAN": 48}}, "meV_per_%_of_strain_under_uniaxial_stress": {"[1 0 0]": {"HSE06": 24, "DD-r²SCAN": 31, "r²SCAN": 49}, "[0 1 0]": {"HSE06": -4, "DD-r²SCAN": -4, "r²SCAN": -1}}}}, {"charge": -2, "net_spin_μB": 1, "structure_in_HSE06": {"point_group_within_0.04_Å": "m", "in_words": "A site of Ga, which in the perfect crystal has 4 neighbours at a mean 2.49 Å, is empty, with 3 As at 2.23 to 2.25 Å and 1 As at 2.55 Å from its middle. The largest moments, in μB, are 0.51 on As.", "nearest_atoms_Å": ["As -1.91 -0.04 -1.15", "As 1.91 -0.04 -1.15", "As 0.00 1.91 1.19", "As 0.00 -2.16 1.36"]}, "elastic_dipole_eV": {"HSE06": [-4.7, -6.2, -3.3, 2.6, 0.0, 0.0], "DD-r²SCAN": [-4.7, -6.5, -3.5, 2.8, 0.0, 0.0], "r²SCAN": [-5.3, -7.2, -4.3, 2.7, 0.0, 0.0]}, "relaxation_volume_Å3": {"HSE06": -11.9, "DD-r²SCAN": -12.0, "r²SCAN": -14.1}, "relaxation_volume_with_the_Fermi_level_at_the_conduction_band_Å3": {"HSE06": -45.2, "DD-r²SCAN": -43.9, "r²SCAN": -44.9}, "slopes_of_the_formation_energy": {"meV_per_%_of_biaxial_strain": {"(0 0 1)": {"HSE06": 78, "DD-r²SCAN": 79, "r²SCAN": 83}}, "meV_per_%_of_strain_under_uniaxial_stress": {"[1 0 0]": {"HSE06": 30, "DD-r²SCAN": 30, "r²SCAN": 31}, "[0 1 0]": {"HSE06": 46, "DD-r²SCAN": 48, "r²SCAN": 51}}}}, {"charge": -3, "net_spin_μB": 0, "structure_in_HSE06": {"point_group_within_0.04_Å": "-42m", "in_words": "A site of Ga, which in the perfect crystal has 4 neighbours at a mean 2.49 Å, is empty, with 4 As at 2.25 Å from its middle.", "nearest_atoms_Å": ["As -1.91 0.00 -1.17", "As 1.91 0.00 -1.17", "As 0.00 -1.91 1.18", "As 0.00 1.91 1.18"]}, "elastic_dipole_eV": {"HSE06": [-7.0, -7.0, -1.5, 0.0, 0.0, 0.0], "DD-r²SCAN": [-6.8, -6.8, -1.3, 0.0, 0.0, 0.0], "r²SCAN": [-7.0, -7.0, -1.7, 0.0, 0.0, 0.0]}, "relaxation_volume_Å3": {"HSE06": -13.2, "DD-r²SCAN": -12.3, "r²SCAN": -13.3}, "relaxation_volume_with_the_Fermi_level_at_the_conduction_band_Å3": {"HSE06": -63.1, "DD-r²SCAN": -60.2, "r²SCAN": -59.4}, "slopes_of_the_formation_energy": {"meV_per_%_of_biaxial_strain": {"(0 0 1)": {"HSE06": 127, "DD-r²SCAN": 124, "r²SCAN": 124}}, "meV_per_%_of_strain_under_uniaxial_stress": {"[1 0 0], [0 1 0]": {"HSE06": 62, "DD-r²SCAN": 61, "r²SCAN": 61}}}}], "levels": [{"transition": "(-1/-2)", "above_the_valence_band_eV": {"HSE06": 0.36, "DD-r²SCAN": 0.36, "r²SCAN": 0.22}, "growth_of_its_distance_from_the_valence_band_meV_per_GPa": {"HSE06": -16, "DD-r²SCAN": -10, "r²SCAN": -1}, "growth_of_its_distance_from_the_conduction_band_meV_per_GPa": {"HSE06": 120, "DD-r²SCAN": 109, "r²SCAN": 98}}, {"transition": "(-2/-3)", "notes": ["In r²SCAN it lies outside the gap."], "above_the_valence_band_eV": {"HSE06": 0.53, "DD-r²SCAN": 0.54, "r²SCAN": 0.38}, "growth_of_its_distance_from_the_valence_band_meV_per_GPa": {"HSE06": -8, "DD-r²SCAN": -2, "r²SCAN": 5}, "growth_of_its_distance_from_the_conduction_band_meV_per_GPa": {"HSE06": 112, "DD-r²SCAN": 102, "r²SCAN": 91}}], "agreement_of_the_methods": "Each of the defect's volumes and slopes has 3 methods. Of the 17 that aren't close to zero, they differ on the sign of 1 (the shift of (-2/-3) from the valence band), and their range is a median 11% of the largest size. They differ on the order of the charges' volumes.", "series_in_HSE06": {"hydrostatic_pressure": {"volume_change_%": [-1.5, 0.0, 1.5], "pressure_GPa": [1.0, 0.0, -0.92], "band_gap_eV": [0.708, 0.608, 0.509], "charge_-1": {"change_in_formation_energy_meV": [-72, 0, 40], "mean_distance_from_an_empty_site_of_Ga_to_its_neighbours_Å": [2.299, 2.382, 2.462]}, "charge_-2": {"change_in_formation_energy_meV": [-85, 0, 59], "mean_distance_from_an_empty_site_of_Ga_to_its_neighbours_Å": [2.253, 2.314, 2.377]}, "charge_-3": {"change_in_formation_energy_meV": [-92, 0, 73], "mean_distance_from_an_empty_site_of_Ga_to_its_neighbours_Å": [2.205, 2.245, 2.286]}, "(-1/-2)_above_the_valence_band_eV": [0.346, 0.36, 0.379], "(-2/-3)_above_the_valence_band_eV": [0.527, 0.534, 0.547], "notes": ["At +1.5%, (-2/-3) lies in the conduction band, so the charge -3 isn't stable in the gap there, though the supercell holds it."]}, "biaxial_strain_on_(0 0 1)": {"strain_%": [-2.0, -1.0, 0.0, 1.0, 2.0], "stress_GPa": [-2.12, -1.02, 0.0, 0.96, 1.85], "volume_change_per_unit_strain": 1.05, "band_gap_eV": [0.675, 0.645, 0.608, 0.566, 0.484], "rise_of_the_valence_top_beyond_its_mean_slope_meV": [7, 2, 0, 1, 41], "what_spin–orbit_coupling_would_add_to_that_rise_meV": [1, 0, 0, 0, -10], "charge_-1": {"change_in_formation_energy_meV": [-106, -36, 0, 7, -47], "mean_distance_from_an_empty_site_of_Ga_to_its_neighbours_Å": [2.246, 2.319, 2.382, 2.445, 2.503]}, "charge_-2": {"change_in_formation_energy_meV": [-232, -95, 0, 63, 27], "mean_distance_from_an_empty_site_of_Ga_to_its_neighbours_Å": [2.2, 2.267, 2.314, 2.364, 2.41]}, "charge_-3": {"change_in_formation_energy_meV": [-326, -145, 0, 114, 90], "mean_distance_from_an_empty_site_of_Ga_to_its_neighbours_Å": [2.175, 2.21, 2.245, 2.283, 2.321]}, "(-1/-2)_above_the_valence_band_eV": [0.233, 0.3, 0.36, 0.416, 0.434], "(-2/-3)_above_the_valence_band_eV": [0.44, 0.483, 0.534, 0.584, 0.596], "notes": ["At +1% and +2%, (-2/-3) lies in the conduction band, so the charge -3 isn't stable in the gap there, though the supercell holds it."]}, "uniaxial_stress_along_[1 0 0]_unless_another_is_named": {"strain_%": [-1.0, 0.0, 1.0], "stress_GPa": [-0.99, 0.0, 0.95], "volume_change_per_unit_strain": 0.52, "band_gap_eV": [0.587, 0.608, 0.552], "rise_of_the_valence_top_beyond_its_mean_slope_meV": [39, 0, 36], "what_spin–orbit_coupling_would_add_to_that_rise_meV": [-29, 0, -25], "charge_-1": {"direction": ["[1 0 0]", null, "[0 1 0]"], "change_in_formation_energy_meV": [-71, 0, -42], "mean_distance_from_an_empty_site_of_Ga_to_its_neighbours_Å": [2.344, 2.382, 2.402]}, "charge_-2": {"direction": ["[0 1 0]", null, "[1 0 0]"], "change_in_formation_energy_meV": [-132, 0, -44], "mean_distance_from_an_empty_site_of_Ga_to_its_neighbours_Å": [2.288, 2.314, 2.335]}, "charge_-3": {"change_in_formation_energy_meV": [-186, 0, -50], "mean_distance_from_an_empty_site_of_Ga_to_its_neighbours_Å": [2.229, 2.245, 2.263]}, "(-1/-2)_above_the_valence_band_eV": [0.299, 0.36, 0.357], "(-2/-3)_above_the_valence_band_eV": [0.48, 0.534, 0.529]}}, "run_times": ["r²SCAN relaxation and search for lower states of the perfect supercell, in the DFT code (256 atoms): 312 s on 32 vCPUs (AMD EPYC).", "r²SCAN relaxation, in the DFT code, 2 runs (255 atoms): 451 to 479 s each on 32 vCPUs (AMD EPYC).", "r²SCAN relaxation, in the DFT code (255 atoms): 1,000 s on 16 vCPUs (AMD EPYC).", "HSE06 relaxation and search for lower states of the perfect supercell, in the DFT code (256 atoms): 104 s on one H200.", "HSE06 relaxation, in the DFT code, 2 runs (255 atoms): 51 to 60 s each on one H200.", "HSE06 relaxation and search for lower states, in the DFT code, 3 runs (255 atoms): 111 to 132 s each on one H200.", "HSE06 relaxations and searches for lower states under strain of the perfect supercell, in the DFT code, 4 runs (256 atoms): 194 to 353 s each on one H200.", "HSE06 relaxations and searches for lower states under strain, in the DFT code, 3 runs (255 atoms): 782 to 840 s each on one H200.", "DD-r²SCAN relaxation and search for lower states of the perfect supercell, in the DFT code (256 atoms): 133 s on one H200.", "DD-r²SCAN relaxation and search for lower states, in the DFT code, 3 runs (255 atoms): 141 to 158 s each on one H200.", "r²SCAN relaxation and search for lower states, in the DFT code, 3 runs (255 atoms): 430 to 889 s each on 32 vCPUs (AMD EPYC)."]}